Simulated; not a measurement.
{"property": "nucleation of a metal on a surface: a small cluster, flat against heaped", "metal": "Au", "atoms": 6, "substrate": "bare InP(110)", "series": ["Au clusters on bare InP(110), by the number of atoms", "Clusters of 6 atoms on bare InP(110), by the metal", "Clusters of 6 Au atoms, by the substrate"], "slab": "The slab was cut from the bulk crystal, with 5 atomic layers and a bare, relaxed back. The lowest 2 are held. Its cell has 60 atoms.", "method": "Plane-wave PAW DFT, with a dipole correction, a 2×2 k-mesh shifted off Γ and 0.03 eV of Gaussian smearing, from which the energies are extrapolated to none. r²SCAN+rVV10 (cutoff 450 eV) chose the structures. PBEsol (420 eV) and rev-vdW-DF2 (420 eV) relaxed those again wherever they give a value, with no wider search. All are on r²SCAN+rVV10's lattice. HSE06+D3(BJ) (420 eV) gives single points on r²SCAN+rVV10's structures. In the DFT code each final energy had a search for lower electronic states with collinear spins, which doesn't try every magnetic order. There is no spin–orbit, zero-point or thermal term, and no vibrations were calculated. The free atom is in each method's lowest state, which needn't be the real atom's.", "search": "The learned potentials PET-MAD-S v1.6.0 and PET-OMat-S v1.0.0 (with D3) and a third one relaxed 530 random, grown and altered starts, and any that split or came within 4.3 Å of its periodic image was dropped. r²SCAN+rVV10 at 450 eV on a 1×1 k-mesh shifted off Γ began to relax 24 of their low structures, and went on with 8, of which 4 had the full settings. A potential also chose some of the relaxations' steps, but every structure here ends on DFT's own forces (at most 0.06 eV/Å, or 0.08 in the other relaxed methods).", "definitions": "A cluster is heaped if an atom sits on top of others, or stands over 1.2 Å above one and clearly further from the slab, so an upright one counts. Any other is called flat, and can be tilted, puckered or even three-dimensional. Either may be a saddle. One under which a bond of the slab has parted counts apart, as reacted. Reactions, alloying and defects weren't searched for. But for their difference, the energies are of the lower of flat and heaped, and a positive binding is a gain.", "known_errors": "This method missed our own marks against measurements. In r²SCAN+rVV10, dimers' binding on metals had a median error of 47% (0.09 eV; always guessing the measured median gives 34%), too strong in 6 of 14, with the right sign in 10 of 11 changes over 0.1 eV. Lone atoms' binding, nearly all on metals, had a median error of 26% (0.53 eV; always guessing the measured median gives 15%), too strong in 21 of 26, with the right sign in 48 of 62 changes over 0.1 eV. Whether the flat cluster of six is the lower gave the observed wetting in 50 of 59 pairs, and wrongly said 'wets' in 9 and 'does not wet' in 0, while guessing that metals alone are wetted gets 50. No nitride, silica or passivated face was among these. A search of twice the effort from another seed, on 25 random pairs of this sort, ended over 0.1 eV lower for 8 of 129 structures and as much higher for 1 (by at most 1.2 eV, or 11% of that one's binding against free atoms). It found 6 forms that the first hadn't, and missed 3. With a denser mesh (and a metal one layer thicker) or a wider sheet, the binding per atom of 12 clusters of four against free atoms moved by at most 0.09 eV (2%). Heaped less flat moved by at most 0.11 eV (10% of its mean size), but for one case whose new search missed the lowest heap, by 2.0 eV.", "doubts": ["Some of these results are doubtful; see the notes after them."], "note": "Its flat form's atoms differ in height by 1.0 Å, so that form isn't a level layer.", "energies_eV": {"heaped less flat, for the whole cluster (positive if flat is lower)": {"r²SCAN+rVV10": 0.27, "PBEsol": 0.45, "rev-vdW-DF2": 0.16, "HSE06+D3(BJ)": 0.26}, "binding per atom, against lone adatoms": {"r²SCAN+rVV10": 0.64, "PBEsol": 0.68, "rev-vdW-DF2": 0.55, "HSE06+D3(BJ)": 0.65}, "binding of the last atom, against a lone adatom": {"r²SCAN+rVV10": 0.89, "PBEsol": 1.13, "rev-vdW-DF2": 0.68}, "energy per atom over the bulk metal": {"r²SCAN+rVV10": 0.56, "PBEsol": 0.46, "rev-vdW-DF2": 0.46}, "binding per atom, against free atoms": {"r²SCAN+rVV10": 3.26, "PBEsol": 3.27, "rev-vdW-DF2": 2.91, "HSE06+D3(BJ)": 3.01}, "binding against two clusters, of 4 and 2 atoms": {"r²SCAN+rVV10": 0.41, "PBEsol": 0.54, "rev-vdW-DF2": 0.26, "HSE06+D3(BJ)": 0.25}, "binding against two clusters, of 3 and 3 atoms": {"r²SCAN+rVV10": 0.62, "PBEsol": 0.49, "rev-vdW-DF2": 0.36}}, "agreement_on_the_sign": {"heaped less flat, for the whole cluster (positive if flat is lower)": "all 4 methods agree", "binding per atom, against lone adatoms": "all 4 methods agree"}, "reacted_over_the_lowest_intact_in_r²SCAN+rVV10_eV": -0.92, "structures_in_r²SCAN+rVV10": {"surface_cell_ang": [[12.49, 0.0], [0.0, 11.77]], "flat": {"shape": "three-dimensional", "raised_atoms": 0, "distances_between_neighbours_ang": [2.59, 2.6, 2.68, 2.69, 2.72, 2.73, 2.81, 2.86], "each_atom's_nearest_in_the_slab_ang": ["P 2.26", "P 2.55, In 2.65", "P 2.45, In 2.65", "In 2.80", "P 2.28", "P 2.49, In 2.80"], "heights_over_the_clean_slab's_highest_atom_but_H_ang": [1.23, 1.33, 1.37, 1.98, 1.27, 0.95], "largest_move_of_a_slab_atom_but_H_ang": 0.51, "bader_charge_e": -1.2, "atoms'_Hirshfeld_moments_muB": [0.0, 0.0, 0.0, 0.0, 0.0, 0.0], "moment_of_the_cell_muB": 0.0, "highest_filled_and_lowest_empty_level_on_the_mesh_from_the_vacuum_eV": [-5.28, -4.24], "binding_within_the_cluster_lifted_off_and_frozen_eV": 10.3, "binding_of_that_frozen_cluster_to_the_slab_eV": 9.23, "distance_to_its_periodic_image_ang": 5.6, "atoms_from_its_middle_ang": ["Au -1.22 -1.36 -0.13", "Au -1.71 1.19 -0.03", "Au 3.11 1.49 0.02", "Au 0.76 0.36 0.62", "Au 2.97 -1.09 -0.08", "Au -3.91 -0.59 -0.41"], "nearest_slab_atoms_ang": ["P -1.13 -3.09 -1.57", "P 3.03 -2.93 -1.43", "P 2.78 3.55 -1.27", "P -5.19 -2.52 -1.33", "P -1.47 3.42 -1.23", "In -3.63 1.85 -1.73", "In 4.95 2.02 -1.82", "In 0.67 2.06 -1.60"]}, "heaped": {"shape": "planar", "raised_atoms": 1, "distances_between_neighbours_ang": [2.61, 2.61, 2.63, 2.63, 2.72, 2.73, 2.89, 2.97, 2.98], "each_atom's_nearest_in_the_slab_ang": ["P 2.27", "In 2.75", "P 2.36", "In 2.75", "P 2.36", "P 4.21"], "heights_over_the_clean_slab's_highest_atom_but_H_ang": [1.04, 2.32, 0.98, 2.32, 0.98, 4.11], "largest_move_of_a_slab_atom_but_H_ang": 0.51, "bader_charge_e": -0.85, "atoms'_Hirshfeld_moments_muB": [0.0, 0.0, 0.0, 0.0, 0.0, 0.0], "moment_of_the_cell_muB": 0.0, "highest_filled_and_lowest_empty_level_on_the_mesh_from_the_vacuum_eV": [-5.51, -3.98], "binding_within_the_cluster_lifted_off_and_frozen_eV": 12.16, "binding_of_that_frozen_cluster_to_the_slab_eV": 7.1, "distance_to_its_periodic_image_ang": 6.6, "atoms_from_its_middle_ang": ["Au -0.01 -1.25 -0.92", "Au 1.44 0.68 0.36", "Au 2.97 -1.00 -0.98", "Au -1.44 0.68 0.36", "Au -2.96 -1.00 -0.98", "Au 0.00 1.90 2.16"], "nearest_slab_atoms_ang": ["P 0.00 -3.13 -2.20", "P -4.06 -2.81 -2.03", "P 4.07 -2.81 -2.03", "In 2.09 1.52 -2.17", "In -2.08 1.52 -2.18", "In 0.00 -1.54 -4.30"]}, "reacted": {"shape": "planar", "distances_between_neighbours_ang": [2.62, 2.74, 2.79, 2.81, 2.91], "each_atom's_nearest_in_the_slab_ang": ["P 2.45, In 2.57, In 2.64", "P 2.36, P 2.37", "P 2.51, In 2.66, In 2.70", "P 2.34", "P 2.39, In 2.71", "P 2.33, P 2.37"], "heights_over_the_clean_slab's_highest_atom_but_H_ang": [1.24, 0.68, 0.84, 0.98, 0.74, 0.7], "slab_bonds_parted": {"In–P": 3}, "largest_move_of_a_slab_atom_but_H_ang": 1.77, "bader_charge_e": -1.66, "atoms'_Hirshfeld_moments_muB": [0.0, 0.0, 0.0, 0.0, 0.0, 0.0], "moment_of_the_cell_muB": 0.0, "highest_filled_and_lowest_empty_level_on_the_mesh_from_the_vacuum_eV": [-5.06, -4.0], "distance_to_its_periodic_image_ang": 6.6, "atoms_from_its_middle_ang": ["Au -2.89 0.02 0.37", "Au -0.91 1.93 -0.18", "Au 1.45 0.44 -0.03", "Au -2.95 -2.59 0.12", "Au 1.78 -2.28 -0.12", "Au 3.51 2.48 -0.16"], "nearest_slab_atoms_ang": ["P 1.24 2.90 -0.47", "P -2.81 -4.69 -0.91", "P -3.22 2.29 -0.48", "P 5.40 1.34 -1.03", "P 1.50 -4.52 -0.91", "In -4.89 0.14 -1.24", "In -0.67 -1.17 -0.43", "In 3.67 -0.52 -1.15", "In 1.34 -3.19 -3.18", "In -2.77 -3.16 -3.08"]}}, "states_in_HSE06+D3(BJ)": {"flat": {"moment_of_the_cell_muB": 0.0, "highest_filled_and_lowest_empty_level_on_the_mesh_from_the_vacuum_eV": [-5.3, -4.01]}, "heaped": {"moment_of_the_cell_muB": 0.0, "highest_filled_and_lowest_empty_level_on_the_mesh_from_the_vacuum_eV": [-5.6, -3.72]}, "clean slab": {"band_edges_from_the_vacuum_on_a_2x2_mesh_through_Gamma_eV": [-5.6, -3.9]}, "D3's_part_of_heaped_less_flat_which_can_jump_with_coordination_eV": 0.32}, "lone_adatom": {"binding_against_the_free_atom_eV": {"r²SCAN+rVV10": 2.62, "PBEsol": 2.59, "rev-vdW-DF2": 2.37, "HSE06+D3(BJ)": 2.36}, "in_r²SCAN+rVV10": {"each_atom's_nearest_in_the_slab_ang": ["P 2.36"], "heights_over_the_clean_slab's_highest_atom_but_H_ang": [0.65], "largest_move_of_a_slab_atom_but_H_ang": 0.47, "bader_charge_e": -0.31, "atoms'_Hirshfeld_moments_muB": [0.3], "moment_of_the_cell_muB": 1.0, "highest_filled_and_lowest_empty_level_on_the_mesh_from_the_vacuum_eV": [-5.26, -4.65]}}, "free_atom's_unpaired_electrons": {"r²SCAN+rVV10": 1.0, "PBEsol": 1.0, "rev-vdW-DF2": 1.0, "HSE06+D3(BJ)": 1.0}, "bulk_metal_cohesive_energy_eV": {"r²SCAN+rVV10": 3.82, "PBEsol": 3.73, "rev-vdW-DF2": 3.37}, "clean_slab_in_r²SCAN+rVV10": {"band_edges_from_the_vacuum_on_a_2x2_mesh_through_Gamma_eV": [-5.41, -4.07]}, "other_runs": "Those of the lone adatom, the clean slab and the other references are in this pair's record of two atoms, and each smaller cluster's in its own.", "notes_on_the_results": {"doubts": ["Under the flat cluster of 5, a slab atom over 4.5 Å away moved by 0.8 Å, so its energy may include a change of the surface itself.", "With 4, 5 and 6 Au a reacted structure lies lower in r²SCAN+rVV10, so the intact ones that the energies use are only metastable.", "The program questioned the state or energy of the lone adatom in PBEsol (unconfirmed_state)."]}, "run_times": ["relaxations with a learned potential, and not DFT, 5 runs (66 atoms): 1 to 30 s each on one shared H100.", "search for a cluster's structures on the learned potential PET-MAD-S v1.6.0 (66 atoms): 776 s on 8 vCPUs (AMD EPYC).", "search for a cluster's structures on the learned potential PET-OMat-S v1.0.0 (66 atoms): 184 s on 8 vCPUs (Intel Xeon).", "r²SCAN+rVV10 points of a first look at a cluster, in the DFT code, 11 runs (66 atoms): 11 to 19 s each on one H100.", "r²SCAN+rVV10 points of a first look at a cluster (first steps chosen on PET-MAD-S v1.6.0, corrected to them), in the DFT code, 6 runs (66 atoms): 18 to 55 s each on one H100.", "r²SCAN+rVV10 points of a first look at a cluster (first steps chosen on PET-OMat-S v1.0.0, corrected to them), in the DFT code, 7 runs (66 atoms): 18 to 35 s each on one H100.", "r²SCAN+rVV10 points that relax a cluster (first steps chosen on PET-OMat-S v1.0.0, corrected to them), in the DFT code, 2 runs (66 atoms): 16 to 18 s each on one H100.", "r²SCAN+rVV10 points that relax a cluster (first steps chosen on PET-MAD-S v1.6.0, corrected to them), in the DFT code (66 atoms): 33 s on one H100.", "r²SCAN+rVV10 points that relax a cluster, in the DFT code, 2 runs (66 atoms): 8 s each on one H100.", "r²SCAN+rVV10 points that relax a cluster, with the search for lower states (first steps chosen on PET-OMat-S v1.0.0, corrected to them), in the DFT code, 2 runs (66 atoms): 26 to 33 s each on one H100.", "r²SCAN+rVV10 points that relax a cluster, with the search for lower states (first steps chosen on PET-MAD-S v1.6.0, corrected to them), in the DFT code (66 atoms): 23 s on one H100.", "r²SCAN+rVV10 points that relax a cluster, with the search for lower states, in the DFT code (66 atoms): 19 s on one H100.", "PBEsol points that relax a cluster, with the search for lower states (first steps chosen on PET-OMat-S v1.0.0, corrected to them), in the DFT code (66 atoms): 21 s on one H100.", "rev-vdW-DF2 points that relax a cluster, with the search for lower states (first steps chosen on PET-OMat-S v1.0.0, corrected to them), in the DFT code (66 atoms): 22 s on one H100.", "HSE06+D3(BJ) single point of a cluster on its slab, with the search for lower states, in the DFT code, 2 runs (66 atoms): 40 to 42 s each on one H100.", "r²SCAN+rVV10 single points of a cluster lifted off its slab, with the search for lower states, in the DFT code, 2 runs (6 atoms): 10 to 11 s each on one H100.", "PBEsol points that relax a cluster, with the search for lower states (first steps chosen on PET-MAD-S v1.6.0, corrected to them), in the DFT code (66 atoms): 19 s on one H100.", "rev-vdW-DF2 points that relax a cluster, with the search for lower states (first steps chosen on PET-MAD-S v1.6.0, corrected to them), in the DFT code (66 atoms): 24 s on one H100."]}